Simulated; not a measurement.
{"series": "added HCl (6 for each (1×1) cell), on bare (111) faces of the class: oxide", "what_changes": "the material, and with it the slab's cell and thickness", "about": "These values are gathered from the members' own records, and the series may have further members that aren't given here. A pair of members is compared in the methods that have both. The methods disagree on it if two put it in opposite orders, each by more than any stated margin, and it's otherwise too close to tell if one is within that margin. Signs are counted likewise. A percentage is null where the mean size is within the margin. Agreement between methods doesn't show that they're right.", "quantities": [{"quantity": "the mean energy of HCl(g) → HCl(surface, split or whole), in eV", "methods_and_checks": ["r²SCAN+rVV10, on the lowest structures that a search on learned potentials and DFT's relaxations found. A mean or a change counts from the starting surface. RPBE, rev-vdW-DF2 and HSE06 are single points on the r²SCAN+rVV10 structures and lattice, and of those only rev-vdW-DF2 has dispersion. The cell keeps the untreated lattice, so a modified layer can be strained. Energies have no zero-point, thermal or spin–orbit terms, and none is a barrier. These values haven't been checked against measurements."], "members": [{"member": "bare bixbyite In₂O₃(111), at 3.4 per nm²", "note": "The added atoms lie on the surface, and break none of its back bonds. Still whole: 0 of the 6 HCl.", "r²SCAN+rVV10": -2.1, "RPBE": -1.24, "rev-vdW-DF2": -1.78, "HSE06": -1.77}, {"member": "bare bixbyite Y₂O₃(111), at 3.1 per nm²", "note": "Back bonds broken in the cell: 2. Added atoms that lie beneath a neighbour, other than H on N, O or a halogen: 0. Still whole: 0 of the 6 HCl. New bonds among the surface's own atoms: 4 Y–O.", "r²SCAN+rVV10": -2.92, "RPBE": -2.05, "rev-vdW-DF2": -2.61, "HSE06": -2.59}], "agreement": {"margin": 0.03, "all methods": {"on_each_member's_sign": {"agree": 2, "disagree": 0}, "on_each_pair's_order": {"agree": 1, "disagree": 0}}, "RPBE against r²SCAN+rVV10": {"on_each_member's_sign": {"agree": 2, "disagree": 0}, "on_each_pair's_order": {"agree": 1, "disagree": 0}, "mean_difference": 0.865, "mean_absolute_difference_as_percent_of_the_mean_size": 34.5, "mean_absolute_difference_in_changes_between_members_as_percent_of_their_mean_size": 1.2}, "rev-vdW-DF2 against r²SCAN+rVV10": {"on_each_member's_sign": {"agree": 2, "disagree": 0}, "on_each_pair's_order": {"agree": 1, "disagree": 0}, "mean_difference": 0.315, "mean_absolute_difference_as_percent_of_the_mean_size": 12.5, "mean_absolute_difference_in_changes_between_members_as_percent_of_their_mean_size": 1.2}, "HSE06 against r²SCAN+rVV10": {"on_each_member's_sign": {"agree": 2, "disagree": 0}, "on_each_pair's_order": {"agree": 1, "disagree": 0}, "mean_difference": 0.33, "mean_absolute_difference_as_percent_of_the_mean_size": 13.1, "mean_absolute_difference_in_changes_between_members_as_percent_of_their_mean_size": 0.0}}}, {"quantity": "the rise of the vacuum level over the slab's inside, in eV", "methods_and_checks": [{"for": ["bare bixbyite In₂O₃(111), at 3.4 per nm²"], "about": "r²SCAN+rVV10, on the lowest structures that a search on learned potentials and DFT's relaxations found. A mean or a change counts from the starting surface. RPBE, rev-vdW-DF2 and HSE06 are single points on the r²SCAN+rVV10 structures and lattice, and of those only rev-vdW-DF2 has dispersion. The cell keeps the untreated lattice, so a modified layer can be strained. Energies have no zero-point, thermal or spin–orbit terms, and none is a barrier. These values haven't been checked against measurements."}, {"for": ["bare bixbyite Y₂O₃(111), at 3.1 per nm²"], "about": "r²SCAN+rVV10, on the lowest structures that a search on learned potentials and DFT's relaxations found. A mean or a change counts from the starting surface. RPBE, rev-vdW-DF2 and HSE06 are single points on the r²SCAN+rVV10 structures and lattice, and of those only rev-vdW-DF2 has dispersion. The cell keeps the untreated lattice, so a modified layer can be strained. Energies have no zero-point, thermal or spin–orbit terms, and none is a barrier. These values haven't been checked against measurements. A rebuilt layer's shift of levels depends on the structure that its search ended in, which all the methods share. In 76 such layers a second search moved it by a mean 22% (0.24 eV) in r²SCAN+rVV10, and by up to 2 eV, with a change of sign. It moved 78 plain overlayers' shifts by a mean 4%, and seven of those by 0.05 to 0.5 eV."}], "members": [{"member": "bare bixbyite In₂O₃(111), at 3.4 per nm²", "r²SCAN+rVV10": 0.54, "RPBE": 0.58, "rev-vdW-DF2": 0.46, "HSE06": 0.61}, {"member": "bare bixbyite Y₂O₃(111), at 3.1 per nm²", "r²SCAN+rVV10": 0.29, "RPBE": 0.33, "rev-vdW-DF2": 0.23, "HSE06": 0.3}], "agreement": {"margin": 0.03, "all methods": {"on_each_member's_sign": {"agree": 2, "disagree": 0}, "on_each_pair's_order": {"agree": 1, "disagree": 0}}, "RPBE against r²SCAN+rVV10": {"on_each_member's_sign": {"agree": 2, "disagree": 0}, "on_each_pair's_order": {"agree": 1, "disagree": 0}, "mean_difference": 0.04, "mean_absolute_difference_as_percent_of_the_mean_size": 9.6, "mean_absolute_difference_in_changes_between_members_as_percent_of_their_mean_size": 0.0}, "rev-vdW-DF2 against r²SCAN+rVV10": {"on_each_member's_sign": {"agree": 2, "disagree": 0}, "on_each_pair's_order": {"agree": 1, "disagree": 0}, "mean_difference": -0.07, "mean_absolute_difference_as_percent_of_the_mean_size": 16.9, "mean_absolute_difference_in_changes_between_members_as_percent_of_their_mean_size": 8.0}, "HSE06 against r²SCAN+rVV10": {"on_each_member's_sign": {"agree": 2, "disagree": 0}, "on_each_pair's_order": {"agree": 1, "disagree": 0}, "mean_difference": 0.04, "mean_absolute_difference_as_percent_of_the_mean_size": 9.6, "mean_absolute_difference_in_changes_between_members_as_percent_of_their_mean_size": 24.0}}}]}